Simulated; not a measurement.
{"material": "Imma NiFe₂O₄(100) [spinel (110)] on F-43m TiNiSn(110)", "family": "junctions of semiconductors and insulators", "design": {"substrate": "TiNiSn", "film": "NiFe2O4", "fit": 1}, "method": "One abrupt interface between two stoichiometric slabs in vacuum, at 0 K, with the film strained to the substrate. Indices are on the axes of each space group's standard setting. Each crystal was relaxed beforehand in r²SCAN+rVV10 in VASP. The learned potential PET-MAD ranked its faces and endings, and with D3 chose the arrangement, and but for magnetic metals and some other magnets set the film's thinning and inner displacements and each slab's far face, which DFT holds as they are. r²SCAN+rVV10 in our DFT code (PAW, 480 eV, dipole correction) relaxed up to 6 Å on each side of the interface, and the same atoms of each slab alone, for up to three pairs of endings. The values are those of the pair with the highest work of separation less the cost of its two cuts, which is the potential's less what the bare slabs gain in DFT. Band edges are those of the unstrained bulk crystals in HSE06, plus any spin–orbit shift from r²SCAN in VASP, lined up by the atoms' potentials in each slab's middle, and followed to the interface along any field there.", "check_against_measurements": {"summary": "The valence offsets were compared with published measurements on 103 pairs, whatever face was measured, and the conduction offsets on 40, many of them derived from measured gaps. They were 0.91 and 0.93 eV off (root mean square). Half of the valence offsets were within 0.38 eV, but 19 missed by over 1 eV, and the worst by 3.9 eV. Sorted afterwards, those with a face that is said to be made neutral by a partly filled plane, or with a warning of a field, did no better than predicting no change, and those with a gap of over 6 eV were about 1.2 eV off. The work and the dipole are unchecked. About a fifth of the library was added after this comparison: most of its magnets, ordered alloys and semimetals, every crystal of over 24 atoms, and those with Pr, Nd or a noble gas.", "properties": {"valence offset": {"bar": "missed, with a mean error in a change of 0.92 eV, against a bar of 0.35 and 1.76 for predicting no change", "least_change_taken_as_resolved": "0.95 eV"}, "conduction offset": {"bar": "missed, with a mean error in a change of 0.70 eV, against a bar of 0.35 and 1.42 for predicting no change", "least_change_taken_as_resolved": "0.95 eV"}}}, "known_limit": "Our DFT code often warns that a k-mesh, which is shifted off Γ, lacks the crystal's symmetry. For 107 bulk crystals with that warning, the HSE06 gaps were within 0.1 eV of VASP's. Its effect on the slabs is untested.", "warnings": ["HSE06 can miss a magnet's gap by over 1 eV. It makes those of iron(III)'s and chromium(III)'s oxides too wide, and those of manganese(II)'s compounds too narrow.", "NiFe₂O₄ is an ordered cell, which stands for a crystal whose mixed atoms are usually disordered.", "Nothing tests how far the two crystals would react in time, or whether this interface could be grown. Other faces, endings or oxygen contents can give very different values."], "caution": "Some of these results are doubtful; see the notes after them.", "substrate": {"formula": "TiNiSn", "space_group": "F-43m", "lattice_lengths_A": [5.893, 5.893, 5.893], "face": "(110)", "cells_in_the_ending": 1, "outer_planes_before_relaxing": "TiNiSn, TiNiSn at 2.1 Å", "on_the_relaxed_bare_face": "each element's outermost atom lies at a depth of 0.0 Å for Sn, 0.3 Å for Ti and 0.3 Å for Ni", "hse06_gap_eV": 0.6, "r2scan_rvv10_gap_without_spin_orbit_coupling_eV": 0.54, "spin_orbit_coupling_included": true, "bare_ionisation_energy_eV": 4.87, "bare_electron_affinity_eV": 4.27}, "film": {"formula": "NiFe2O4", "space_group": "Imma", "lattice_lengths_A": [5.864, 5.865, 8.24], "face": "(100)", "cells_in_the_ending": 1, "outer_planes_before_relaxing": "FeO₂, Ni₂Fe₂O₄ at 1.5 Å, Fe₂O₄ at 3.0 Å (the cut goes through a plane of Fe₂O₄, and leaves it partly filled, with FeO₂)", "on_the_relaxed_bare_face": "each element's outermost atom lies at a depth of 0.0 Å for O, 0.1 Å for Fe and 1.5 Å for Ni", "note": "The lattice lengths are the unstrained crystal's, and the bare levels the strained film's.", "hse06_gap_eV": 2.51, "r2scan_rvv10_gap_without_spin_orbit_coupling_eV": 0.65, "spin_orbit_coupling_included": false, "bare_ionisation_energy_eV": 6.85, "bare_electron_affinity_eV": 4.34}, "fit": "1 cell of NiFe₂O₄(100) on 2 of TiNiSn(110), with [010] along [001], in 49.1 Å² and 178 atoms; the film is strained by +1.1% and +0.5% in the plane and −0.1% along its normal", "values": {"valence_offset_eV": -1.07, "conduction_offset_eV": 0.85, "work_of_separation_J_per_m2": 2.72, "shortest_distance_across_A": 1.8, "interface_dipole_eV": 0.91, "alignment": "straddling (type I), with the lower conduction edge in TiNiSn and the higher valence edge in TiNiSn"}, "standard_errors": {}, "definitions": {"valence_offset_eV": "The film's valence edge less the substrate's.", "conduction_offset_eV": "The film's conduction edge less the substrate's.", "work_of_separation_J_per_m2": "The energy to part the interface into two relaxed slabs, with the film still strained.", "shortest_distance_across_A": "The shortest distance between an atom of the substrate and one of the film.", "interface_dipole_eV": "How far joining raises the film's levels against the substrate's, from where a common vacuum level puts them."}, "search": ["the learned potential PET-MAD, with D3's dispersion, relaxed 32 placings, and has a work of separation of 2.53 J/m² for this one", "TiNiSn ends, before relaxing and in one cell of its face, in TiNiSn, TiNiSn at 2.1 Å", "NiFe₂O₄ ends, before relaxing and in one cell of its face, in FeO₂, Ni₂Fe₂O₄ at 1.5 Å, Fe₂O₄ at 3.0 Å (the cut goes through a plane of Fe₂O₄, and leaves it partly filled, with FeO₂)", "NiFe₂O₄'s indices are on its ordered cell's axes, and its (100) is the (110) face of its parent spinel", "the potential has no spin, and was given Mg in place of Ni and Ga in place of Fe"], "other_endings": [], "bonding": "shortest distance across 1.80 Å (O–Ti, the film's atom first); contacts within 1.17 times their covalent radii and 0.7 Å of both atoms' shortest: O–Ti 4.1 per nm² at 1.80 Å, Fe–Ni 2.0 per nm² at 2.47 Å, Fe–Sn 2.0 per nm² at 3.08 Å", "magnetism": ["bulk NiFe₂O₄ is ferrimagnetic, with 1.5 µB on Ni, 4.0 µB on Fe and 3.8 µB on Fe (opposed) and 2.0 µB for each formula unit, which came lowest from 7 collinear starts in VASP's r²SCAN before it was relaxed, by 57 meV for each magnetic atom; longer and non-collinear orders weren't tried, and the real crystal's may differ", "in our DFT code's spheres, which differ from VASP's, its magnetic atoms nearest the interface have 3.1 µB on Fe, against 3.4 µB on Fe at the bare face; inside the slab they have 3.5 to 3.8 µB on Fe and 1.5 to 1.6 µB on Ni", "with spins started as in the bulk, the joined cell has 30.2 µB, and its parts 32.0"], "moments_of_the_structures_atoms_bohr_magnetons": [-0.39, 0.11, 0.0, -0.08, 0.03, 0.01, -0.01, 0.01, -0.0, 0.0, 0.0, -0.0, -0.0, -0.0, -0.0, -0.0, -0.0, -0.0, 0.0, -0.0, -0.0, -0.0, 0.0, -0.0, -0.0, 0.0, 0.0, -0.12, 0.02, 0.0, -0.05, 0.09, 0.02, 0.39, -0.11, -0.0, 0.08, -0.03, -0.01, 0.01, -0.01, 0.0, -0.0, -0.0, 0.0, 0.0, 0.0, 0.0, -0.0, 0.0, 0.0, -0.0, -0.0, -0.0, -0.0, -0.0, -0.0, 0.01, -0.0, -0.0, -0.0, -0.04, -0.0, -0.06, -0.06, -0.04, 0.05, 3.34, 0.25, 1.55, 1.55, -3.26, -3.51, 0.05, 0.06, 0.04, 0.06, 0.03, 0.11, 3.68, 3.72, -0.02, 0.1, 1.55, 1.55, -3.54, -3.51, 0.12, 0.06, 0.12, 0.06, 0.04, 0.03, 3.79, 3.79, 0.05, 0.02, 1.54, 1.57, -3.54, -3.54, 0.11, 0.12, 0.1, 0.11, 0.03, 0.04, 3.8, 3.8, 0.04, 0.04, 1.55, 1.57, -3.54, -3.54, 0.12, 0.12, 0.11, 0.11, 0.04, 0.04, 3.8, 3.8, 0.04, 0.04, 1.55, 1.57, -3.54, -3.54, 0.12, 0.12, 0.11, 0.11, 0.04, 0.03, 3.8, 3.8, 0.04, 0.04, 1.55, 1.57, -3.54, -3.54, 0.11, 0.12, 0.1, 0.11, 0.03, 0.05, 3.79, 3.8, 0.03, 0.04, 1.55, 1.56, -3.55, -3.53, 0.12, 0.07, 0.11, 0.06, 0.05, 0.04, 3.78, 3.7, 0.1, 0.04, 1.46, 1.41, -3.33, -3.47, -0.01, 0.08, -0.01, 0.06, 0.02, 3.07, -0.03], "structure": {"cell_A": [[0.0, 5.893, 0.0], [-8.334, 0.0, 0.0], [0.0, 0.0, 60.48]], "symbols": "Ti Ni Sn Ti Ni Sn Ti Ni Sn Ti Ni Sn Ti Ni Sn Ti Ni Sn Ti Ni Sn Ti Ni Sn Ti Ni Sn Ti Ni Sn Ti Ni Sn Ti Ni Sn Ti Ni Sn Ti Ni Sn Ti Ni Sn Ti Ni Sn Ti Ni Sn Ti Ni Sn Ti Ni Sn Ti Ni Sn Ti Ni Sn Ti Ni Sn O Fe O Ni Ni Fe Fe O O O O O O Fe Fe O O Ni Ni Fe Fe O O O O O O Fe Fe O O Ni Ni Fe Fe O O O O O O Fe Fe O O Ni Ni Fe Fe O O O O O O Fe Fe O O Ni Ni Fe Fe O O O O O O Fe Fe O O Ni Ni Fe Fe O O O O O O Fe Fe O O Ni Ni Fe Fe O O O O O O Fe Fe O O Ni Ni Fe Fe O O O O O Fe O", "substrate_atoms": 66, "positions_from_the_learned_potential_A": [[-4.17, 5.79, 7.53], [-2.08, 4.35, 7.52], [-4.17, 2.87, 7.25], [-2.08, 2.94, 9.44], [-4.17, 1.46, 9.47], [-2.08, 0.01, 9.51], [-4.17, 0.0, 11.57], [-2.08, 4.42, 11.57], [-4.17, 2.95, 11.55], [-2.08, 2.95, 13.63], [-4.17, 1.47, 13.63], [-2.08, 0.0, 13.63], [-4.17, 0.0, 15.71], [-2.08, 4.42, 15.71], [-4.17, 2.95, 15.71], [-2.08, 2.95, 17.8], [-4.17, 1.47, 17.8], [-2.08, 0.0, 17.8], [-4.17, 0.0, 19.88], [-2.08, 4.42, 19.88], [-4.17, 2.95, 19.88], [-2.08, 2.95, 21.97], [-4.17, 1.47, 21.97], [-2.08, 0.0, 21.97], [-4.19, 5.89, 24.05], [-2.09, 4.4, 23.99], [-4.19, 2.93, 24.06], [-2.1, 2.94, 26.09], [-4.18, 1.48, 26.21], [-2.08, 0.05, 25.99], [-4.18, 5.69, 28.11], [-2.08, 4.46, 27.97], [-4.06, 2.87, 28.46], [-8.33, 5.79, 7.53], [-6.25, 4.35, 7.52], [-8.33, 2.87, 7.25], [-6.25, 2.94, 9.44], [-8.33, 1.46, 9.47], [-6.25, 0.01, 9.51], [-8.33, 0.0, 11.57], [-6.25, 4.42, 11.57], [-0.0, 2.95, 11.55], [-6.25, 2.95, 13.63], [0.0, 1.47, 13.63], [-6.25, 0.0, 13.63], [0.0, 0.0, 15.71], [-6.25, 4.42, 15.71], [0.0, 2.95, 15.71], [-6.25, 2.95, 17.8], [0.0, 1.47, 17.8], [-6.25, 0.0, 17.8], [0.0, 0.0, 19.88], [-6.25, 4.42, 19.88], [0.0, 2.95, 19.88], [-6.25, 2.95, 21.97], [0.0, 1.47, 21.97], [-6.25, 0.0, 21.97], [-8.32, 0.01, 24.03], [-6.24, 4.42, 24.04], [-8.32, 2.95, 24.05], [-6.22, 2.92, 26.21], [-8.32, 1.47, 26.1], [-6.27, 5.88, 26.13], [-0.02, 5.73, 28.18], [-6.25, 4.23, 28.14], [-0.1, 2.87, 28.2], [-8.06, 2.96, 53.23], [-6.32, 2.95, 52.99], [-4.53, 2.95, 53.14], [-3.96, 1.6, 51.74], [-3.95, 4.29, 51.73], [-7.01, 5.89, 51.3], [-0.86, 2.95, 51.76], [-1.99, 1.48, 51.67], [-6.08, 1.49, 51.66], [-1.99, 4.42, 51.66], [-6.08, 4.4, 51.65], [-3.98, 5.89, 50.44], [-4.19, 2.94, 50.26], [-1.97, 0.0, 50.45], [-6.11, 2.94, 50.16], [-0.02, 5.89, 50.16], [-8.04, 2.94, 50.2], [-8.27, 4.39, 48.79], [-8.27, 1.48, 48.77], [-3.05, 2.93, 48.78], [-4.95, 5.89, 48.82], [-6.13, 4.37, 48.78], [-1.99, 4.51, 48.79], [-6.14, 1.51, 48.79], [-1.98, 1.36, 48.79], [-8.11, 2.96, 47.4], [-8.33, 5.86, 47.4], [-6.14, 2.94, 47.34], [-1.97, 5.89, 47.34], [-4.16, 2.92, 47.27], [-3.95, 0.01, 47.27], [-4.06, 1.46, 45.87], [-4.05, 4.41, 45.87], [-7.26, 5.83, 45.87], [-0.85, 2.99, 45.87], [-1.99, 1.41, 45.87], [-6.12, 1.52, 45.87], [-1.95, 4.53, 45.87], [-6.16, 4.3, 45.87], [-3.95, 0.01, 44.47], [-4.16, 2.92, 44.47], [-1.97, 5.89, 44.41], [-6.14, 2.94, 44.41], [-8.33, 5.86, 44.34], [-8.11, 2.96, 44.34], [-8.22, 4.41, 42.94], [-8.22, 1.46, 42.94], [-3.09, 2.88, 42.94], [-5.02, 0.05, 42.94], [-6.16, 4.36, 42.94], [-1.95, 4.46, 42.94], [-6.12, 1.58, 42.94], [-1.99, 1.35, 42.94], [-8.11, 2.96, 41.54], [-8.33, 5.86, 41.54], [-6.14, 2.94, 41.48], [-1.97, 5.89, 41.48], [-4.16, 2.92, 41.41], [-3.95, 0.01, 41.41], [-4.06, 1.46, 40.01], [-4.05, 4.41, 40.01], [-7.26, 5.83, 40.01], [-0.85, 2.99, 40.01], [-1.99, 1.41, 40.01], [-6.12, 1.52, 40.01], [-1.95, 4.53, 40.01], [-6.16, 4.3, 40.01], [-3.95, 0.01, 38.61], [-4.16, 2.92, 38.61], [-1.97, 5.89, 38.55], [-6.14, 2.94, 38.55], [-8.33, 5.86, 38.48], [-8.11, 2.96, 38.48], [-8.22, 4.41, 37.08], [-8.22, 1.46, 37.08], [-3.09, 2.88, 37.08], [-5.02, 0.05, 37.08], [-6.16, 4.36, 37.08], [-1.95, 4.46, 37.08], [-6.12, 1.58, 37.08], [-1.99, 1.35, 37.08], [-8.11, 2.96, 35.68], [-8.33, 5.86, 35.68], [-6.14, 2.94, 35.62], [-1.97, 5.89, 35.62], [-4.16, 2.92, 35.55], [-3.95, 0.01, 35.55], [-4.06, 1.48, 34.15], [-4.05, 4.4, 34.17], [-7.21, 5.88, 34.21], [-0.85, 2.95, 34.16], [-1.97, 1.39, 34.16], [-6.13, 1.56, 34.17], [-1.98, 4.48, 34.18], [-6.12, 4.32, 34.14], [-3.91, 5.88, 32.78], [-4.11, 2.93, 32.67], [-1.97, 5.87, 32.76], [-6.08, 2.96, 32.58], [-0.02, 5.88, 32.72], [-8.16, 2.96, 32.6], [-8.15, 4.48, 31.32], [-8.17, 1.43, 31.37], [-3.1, 2.89, 31.1], [-5.22, 0.02, 31.46], [-6.19, 4.38, 31.29], [-1.95, 4.47, 31.26], [-6.21, 1.53, 31.36], [-1.93, 1.34, 31.17], [-8.16, 0.06, 29.92], [-2.2, 5.8, 29.91], [-4.21, 0.13, 29.88]], "relaxed_positions_A": [[-4.17, 5.79, 7.53], [-2.08, 4.35, 7.52], [-4.17, 2.87, 7.25], [-2.08, 2.94, 9.44], [-4.17, 1.46, 9.47], [-2.08, 0.01, 9.51], [-4.17, 0.0, 11.57], [-2.08, 4.42, 11.57], [-4.17, 2.95, 11.55], [-2.08, 2.95, 13.63], [-4.17, 1.47, 13.63], [-2.08, 0.0, 13.63], [-4.17, 0.0, 15.71], [-2.08, 4.42, 15.71], [-4.17, 2.95, 15.71], [-2.08, 2.95, 17.8], [-4.17, 1.47, 17.8], [-2.08, 0.0, 17.8], [-4.17, 0.0, 19.88], [-2.08, 4.42, 19.88], [-4.17, 2.95, 19.88], [-2.08, 2.95, 21.97], [-4.17, 1.47, 21.97], [-2.08, 0.0, 21.97], [-4.17, 5.86, 24.05], [-2.08, 4.38, 24.02], [-4.17, 2.91, 24.08], [-2.08, 2.88, 26.14], [-4.16, 1.42, 26.18], [-2.07, -0.03, 26.07], [-4.15, 5.63, 28.08], [-2.08, 4.29, 28.03], [-4.12, 2.83, 28.37], [-8.33, 5.79, 7.53], [-6.25, 4.35, 7.52], [-8.33, 2.87, 7.25], [-6.25, 2.94, 9.44], [-8.33, 1.46, 9.47], [-6.25, 0.01, 9.51], [-8.33, 0.0, 11.57], [-6.25, 4.42, 11.57], [-0.0, 2.95, 11.55], [-6.25, 2.95, 13.63], [0.0, 1.47, 13.63], [-6.25, 0.0, 13.63], [0.0, 0.0, 15.71], [-6.25, 4.42, 15.71], [0.0, 2.95, 15.71], [-6.25, 2.95, 17.8], [0.0, 1.47, 17.8], [-6.25, 0.0, 17.8], [0.0, 0.0, 19.88], [-6.25, 4.42, 19.88], [0.0, 2.95, 19.88], [-6.25, 2.95, 21.97], [0.0, 1.47, 21.97], [-6.25, 0.0, 21.97], [-8.33, -0.04, 24.05], [-6.25, 4.4, 24.05], [-8.32, 2.91, 24.08], [-6.23, 2.91, 26.24], [-8.32, 1.43, 26.18], [-6.25, 5.86, 26.12], [-0.0, 5.64, 28.14], [-6.24, 4.24, 28.15], [-0.01, 2.81, 28.35], [-8.07, 3.0, 53.19], [-6.33, 2.99, 52.94], [-4.54, 2.99, 53.1], [-3.97, 1.64, 51.69], [-3.96, 4.33, 51.69], [-7.02, 5.93, 51.25], [-0.87, 2.99, 51.72], [-2.0, 1.52, 51.62], [-6.09, 1.53, 51.61], [-2.0, 4.46, 51.61], [-6.09, 4.44, 51.6], [-3.99, 5.93, 50.4], [-4.2, 2.98, 50.21], [-1.98, 0.04, 50.41], [-6.12, 2.98, 50.11], [-0.03, 5.93, 50.12], [-8.05, 2.98, 50.16], [-8.28, 4.43, 48.75], [-8.28, 1.52, 48.72], [-3.06, 2.97, 48.73], [-4.96, 5.93, 48.77], [-6.14, 4.41, 48.74], [-2.0, 4.55, 48.74], [-6.15, 1.55, 48.74], [-1.99, 1.41, 48.75], [-8.12, 3.0, 47.35], [-8.34, 5.9, 47.35], [-6.15, 2.98, 47.29], [-1.98, 5.93, 47.29], [-4.17, 2.96, 47.23], [-3.96, 0.05, 47.23], [-4.07, 1.51, 45.82], [-4.06, 4.45, 45.82], [-7.27, 5.87, 45.83], [-0.86, 3.03, 45.82], [-2.0, 1.45, 45.82], [-6.13, 1.56, 45.82], [-1.96, 4.57, 45.82], [-6.17, 4.34, 45.82], [-3.96, 0.05, 44.42], [-4.17, 2.96, 44.42], [-1.98, 5.93, 44.36], [-6.15, 2.98, 44.36], [-8.34, 5.9, 44.3], [-8.12, 3.0, 44.3], [-8.23, 4.45, 42.89], [-8.23, 1.5, 42.89], [-3.1, 2.92, 42.9], [-5.03, 0.09, 42.89], [-6.16, 4.4, 42.89], [-1.96, 4.5, 42.89], [-6.12, 1.62, 42.89], [-2.0, 1.39, 42.89], [-8.12, 3.0, 41.49], [-8.34, 5.9, 41.49], [-6.15, 2.98, 41.43], [-1.98, 5.93, 41.43], [-4.17, 2.96, 41.37], [-3.96, 0.05, 41.37], [-4.07, 1.51, 39.97], [-4.06, 4.45, 39.96], [-7.27, 5.87, 39.97], [-0.86, 3.03, 39.96], [-2.0, 1.45, 39.96], [-6.13, 1.56, 39.96], [-1.96, 4.57, 39.96], [-6.17, 4.34, 39.96], [-3.96, 0.05, 38.56], [-4.17, 2.96, 38.56], [-1.98, 5.93, 38.5], [-6.15, 2.98, 38.5], [-8.34, 5.9, 38.44], [-8.12, 3.0, 38.44], [-8.23, 4.45, 37.04], [-8.23, 1.5, 37.03], [-3.1, 2.92, 37.04], [-5.03, 0.09, 37.03], [-6.16, 4.4, 37.03], [-1.96, 4.5, 37.03], [-6.12, 1.62, 37.03], [-2.0, 1.39, 37.03], [-8.12, 3.0, 35.63], [-8.34, 5.9, 35.63], [-6.15, 2.98, 35.57], [-1.98, 5.93, 35.57], [-4.17, 2.96, 35.51], [-3.96, 0.05, 35.51], [-4.08, 1.51, 34.1], [-4.07, 4.44, 34.12], [-7.19, 5.93, 34.15], [-0.9, 2.99, 34.14], [-2.0, 1.45, 34.12], [-6.13, 1.58, 34.13], [-2.01, 4.51, 34.11], [-6.12, 4.38, 34.11], [-3.97, 5.92, 32.72], [-4.15, 2.98, 32.65], [-1.98, 5.94, 32.71], [-6.13, 3.0, 32.51], [0.01, 5.94, 32.64], [-8.17, 3.0, 32.58], [-8.21, 4.46, 31.26], [-8.22, 1.55, 31.25], [-2.98, 2.99, 31.23], [-5.23, 0.06, 31.34], [-6.24, 4.43, 31.21], [-1.92, 4.53, 31.22], [-6.26, 1.55, 31.29], [-1.92, 1.48, 31.2], [-8.37, 0.09, 29.9], [-2.09, 5.93, 29.88], [-4.05, 0.25, 29.81]], "largest_force_eV_per_A": 0.065}, "notes_on_the_results": {"warnings": ["NiFe₂O₄'s bare levels, and so the dipole, are those of its partly filled plane, and may be far from a real surface's. So may the line-up, where the crystals hardly bond.", "The joined cell has next to no gap in r²SCAN, so the offsets depend on how the states there are filled."]}, "run_times": ["structure search with the learned potential PET-MAD and D3 (178 atoms): 380 s on 16 vCPUs (AMD EPYC).", "r²SCAN+rVV10 potentials and edges of a bulk crystal in our DFT code, 2 runs (3 to 14 atoms): 7 to 14 s each on 16 vCPUs (AMD EPYC).", "HSE06 band edges of a bulk crystal in our DFT code, 2 runs (3 to 14 atoms): 9 to 34 s each on 16 vCPUs (AMD EPYC, Intel Xeon).", "r²SCAN+rVV10 relaxation of a slab in our DFT code (178 atoms): 2,031 s on 60 vCPUs (Intel Xeon).", "r²SCAN+rVV10 single point of a slab in our DFT code (178 atoms): 815 s on 60 vCPUs (AMD EPYC).", "r²SCAN+rVV10 relaxation of a slab in our DFT code, 2 runs (66 to 112 atoms): 65 to 458 s each on 16 vCPUs (AMD EPYC).", "r²SCAN+rVV10 single point of a slab in our DFT code, 2 runs (66 to 112 atoms): 40 to 280 s each on 16 vCPUs (AMD EPYC)."]}